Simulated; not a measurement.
{"formula": "Sr3AuGe3", "space_group": "C2/m", "property": "plasma frequency and Fermi velocity", "method": {"name": "r²SCAN", "program": "The DFT code and BoltzTraP2 26.3.1", "known_error": "In our tests on 28 metals, its plasma frequencies missed the measured ones by 13% in the median and were mostly too high, most of all in the magnets Fe and FeSn, at 1.7 and 2.6 times the measured."}, "notes": ["BoltzTraP2 interpolated the bands from 157 irreducible k-points. The sums over the Fermi surface are at 300 K, without spin–orbit coupling. The plasma frequency is Drude's, unscreened. All electrons are taken to have one mean free path λ, which isn't calculated. Correlations that make electrons heavier are left out."], "values": {"plasma_frequency_eV": 2.19, "rms_fermi_velocity_1e5_m_per_s": 4.06, "resistivity_times_mean_free_path_1e-16_ohm_m2": 45.0, "lowest_plasma_frequency_eV": 1.0, "highest_plasma_frequency_eV": 3.14, "resistivity_times_mean_free_path_along_best_axis_1e-16_ohm_m2": 25.1, "resistivity_times_mean_free_path_along_worst_axis_1e-16_ohm_m2": 173}, "structure": {"cell": {"a": 11.49, "b": 4.633, "c": 15.226, "beta": 110.03}, "sites": [["Sr", "4i", 0.0413, 0, 0.2778], ["Sr", "4i", 0.1727, 0, 0.577], ["Sr", "4i", 0.3092, 0, 0.8929], ["Au", "4i", 0.4143, 0, 0.1287], ["Ge", "4i", 0.0571, 0, 0.9454], ["Ge", "4i", 0.335, 0, 0.2769], ["Ge", "4i", 0.4662, 0, 0.5734]], "relaxed_in": "r²SCAN", "starting_structure": "a guess, made by putting other elements into another crystal's structure, and relaxing or resizing it with learned potentials"}, "ground_state": {"method": "r²SCAN", "program": "dft", "energy_above_hull_meV_per_atom": 0, "magnetic_order": "none"}, "notes_on_the_results": {"notes": ["The plasma frequency is 3.14 eV along b, 1.88 at 6° from a and 1.00 at 6° from the normal to the ab plane, with a root mean square of 2.19. On their own k-mesh, these sums have 0.30 states per eV and atom at the Fermi level.", "The resistivity times λ is 25.1 × 10⁻¹⁶ Ω m² along b, 47.5 at 4° from a and 173 at 4° from the normal to the ab plane, with a harmonic mean of 45.0."]}, "run_times": {"this_property": ["r²SCAN single point with band energies, 3 runs (14 atoms, 144 k-points): from 16 s (bands at 64 k-points) to 54 s (bands at 320 k-points) on 16 vCPUs (AMD EPYC), summing to 97 s.", "BoltzTraP2, band interpolation and Boltzmann transport, 2 runs (14 atoms, 6 bands): 3 s (64 irreducible k-points) and 3 s (157 irreducible k-points) on 4 vCPUs (AMD EPYC).", "Together these used 26 vCPU-minutes."]}}